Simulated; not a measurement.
{"formula": "MgPt6Sb", "space_group": "P4/mmm", "property": "orbital make-up of the electronic states", "method": {"name": "r²SCAN, with Löwdin's projections of the states", "program": "our DFT code", "known_error": "In our tests on 61 crystals, our DFT code and VASP agreed within 0.05 eV on a centre and 1 point on a share nine times in ten, but another choice of orbitals often changes a share by 10 to 60% of itself, and typically moves a centre by 0.1 eV, or by 0.3 for an early metal's d and 0.7 for a metal's p."}, "notes": ["Our DFT code projects the states on free atoms' orbitals, made orthogonal by Löwdin's method, and our own script averages over energy, so counts and shares are approximate.", "A shell's centre is the mean energy of the middle 80% of its filled states, over all its element's atoms, and its marks are the means around their 10% and 90% points. Its count includes its share of the bonds, so a formally empty shell has one too.", "Energies are from the Fermi level, and states are counted down to −12 eV, or −17 for Sb 5s and Sb 5p. A shell may have gaps between its marks, so its centre is a mean and needn't be a level. Weight in a distant band can pull a mark far out, and the centre too.", "Densities of states are of both spins, and are converged to about 5%, except beside narrow peaks and in dips. Those at the Fermi level are averaged over about 0.1 eV, so beside a steep edge they take in its tail.", "The rest of the states lies in shells that aren't named, such as most elements' outer s, or in no orbital, as between the atoms. Most metals' empty p shells aren't projected on, so their neighbours' counts and shares take in part of that weight.", "These states are calculated without spin–orbit coupling, which would split Pt 5d and Sb 5p."], "values": {"filled_shells": {"Pt 5d": {"electrons_per_atom": 9.1, "centre_eV": -3.4, "lower_mark_eV": -5.8, "upper_mark_eV": -1.1}, "Sb 5s": {"electrons_per_atom": 1.7, "centre_eV": -10.19, "lower_mark_eV": -12.3, "upper_mark_eV": -1.5}, "Sb 5p": {"electrons_per_atom": 3.0, "centre_eV": -5.92, "lower_mark_eV": -8.0, "upper_mark_eV": -2.1}}, "states_at_the_fermi_level_per_eV_per_atom": 0.53, "mean_states_per_eV_per_atom_in_ranges_from_the_fermi_level": {"−1.5 to 0 eV": 0.77, "−0.3 to 0 eV": 0.67, "0 to 0.3 eV": 0.4, "0 to 1.5 eV": 0.38}, "shares_at_the_fermi_level_percent": {"Pt 5d": 91, "Sb 5p": 2, "the rest": 7}, "states_at_the_fermi_level_per_eV_per_atom_of_its_element": {"Pt 5d": 0.64, "Sb 5s": 0.003, "Sb 5p": 0.08}}, "structure": {"cell": {"a": 5.619, "c": 4.003}, "sites": [["Mg", "1a", 0, 0, 0], ["Pt", "2f", 0, 0.5, 0], ["Pt", "4k", 0.2454, 0.2454, 0.5], ["Sb", "1c", 0.5, 0.5, 0]], "relaxed_in": "r²SCAN", "starting_structure": "a guess, made by putting other elements into another crystal's structure, and relaxing or resizing it with learned potentials"}, "ground_state": {"method": "r²SCAN", "program": "our DFT code", "energy_above_hull_meV_per_atom": 29, "magnetic_order": "none"}, "notes_on_the_results": {"notes": ["Within 1.5 eV of the Fermi level the density of states, per eV and atom and averaged over about 0.1 eV, is highest (1.46) at −1.40 eV. Within 1.5 eV of the Fermi level it is lowest (0.20) at +0.45 eV."]}, "run_times": {"this_property": ["Our DFT code, r²SCAN single point with density of states (8 atoms, 441 k-points, 2,304-point k-mesh for the density of states): 24 s on 16 vCPUs (Intel Xeon)."]}}